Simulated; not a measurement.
{"series": "Competing phases: rock-salt MO with 4 Mg for M in 16 formula units, with its cations in a quasi-random order, stress-free", "what_changes": "M", "about": "These values are gathered from the members' own records, and the series may have further members that aren't given here. A pair of members is compared in the methods that have both. The methods disagree on it if two put it in opposite orders, each by more than any stated margin, and it's otherwise too close to tell if one is within that margin. Signs are counted likewise. A percentage is null where the mean size is within the margin. Agreement between methods doesn't show that they're right.", "quantities": [{"quantity": "its energy over the compounds into which it could split, in meV per formula unit", "methods_and_checks": ["DFT in VASP at 0 K, in small ordered cells, from structures that the learned potential PET-MAD proposed. Each functional has its own relaxations, but for HSE06, which is on the r²SCAN+rVV10 structures. For such cells it has no check against measurements. A doped cell is one arrangement in one shape of cell, either of which can decide the sign of a change."], "members": [{"member": "Ba", "note": "From some starts the learned potential relaxed the rock-salt cell into another structure, which it put about 74 meV per formula unit lower, so that cell is probably only metastable. The rock-salt cell is partly rebuilt, since its framework has 4 bonds that the ideal phase lacks. The rock-salt cell is far from the ideal phase, since no element of its cations has a mean coordination of over 4.7.", "r²SCAN+rVV10": 326.6, "PBEsol": 267.5, "LDA": 293.1, "HSE06": 282.1}, {"member": "Ca", "r²SCAN+rVV10": 158.2, "PBEsol": 132.6, "LDA": 138.1, "HSE06": 155.8}, {"member": "Sr", "note": "As the cell repeats, its added Mg atoms form endless rows of sites under 4 Å apart.", "r²SCAN+rVV10": 319.5, "PBEsol": 279.1, "LDA": 295.6, "HSE06": 303.8}], "agreement": {"margin": 1.5, "all methods": {"on_each_member's_sign": {"agree": 3, "disagree": 0}, "on_each_pair's_order": {"agree": 2, "disagree": 1}}, "PBEsol against r²SCAN+rVV10": {"on_each_member's_sign": {"agree": 3, "disagree": 0}, "on_each_pair's_order": {"agree": 2, "disagree": 1}, "mean_difference": -41.7, "mean_absolute_difference_as_percent_of_the_mean_size": 15.6, "mean_absolute_difference_in_changes_between_members_as_percent_of_their_mean_size": 19.9}, "LDA against r²SCAN+rVV10": {"on_each_member's_sign": {"agree": 3, "disagree": 0}, "on_each_pair's_order": {"agree": 2, "disagree": 1}, "mean_difference": -25.8, "mean_absolute_difference_as_percent_of_the_mean_size": 9.6, "mean_absolute_difference_in_changes_between_members_as_percent_of_their_mean_size": 8.0}, "HSE06 against r²SCAN+rVV10": {"on_each_member's_sign": {"agree": 3, "disagree": 0}, "on_each_pair's_order": {"agree": 2, "disagree": 1}, "mean_difference": -20.9, "mean_absolute_difference_as_percent_of_the_mean_size": 7.8, "mean_absolute_difference_in_changes_between_members_as_percent_of_their_mean_size": 25.0}}}]}